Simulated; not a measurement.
{"series": "Adsorption of Cl on monoclinic ZrO₂(-111)", "what_changes": "how the surface is ended", "about": "These values are gathered from the members' own records, and the series may have further members that aren't given here. A pair of members is compared in the methods that have both. The methods disagree on it if two put it in opposite orders, each by more than any stated margin, and it's otherwise too close to tell if one is within that margin. Signs are counted likewise. A percentage is null where the mean size is within the margin. Agreement between methods doesn't show that they're right.", "quantities": [{"quantity": "adsorption energy, in eV", "methods_and_checks": ["Plane-wave PAW DFT, with one adsorbate in a periodic slab's cell. A learned potential proposed the poses, r²SCAN+rVV10 relaxed the best, and the other functionals took its lowest structure, which they relaxed again on metals and left as it was elsewhere, so another form may be lower in them. Each value is for the lowest structure found in which the adsorbate stays whole, counted from the clean slab and the free adsorbate, and is negative for binding. A member that reacted in every start, or in effect in its lowest structure, is missing. Reactions weren't searched for and no barrier was calculated, so a member with no remark on a lower product may be only metastable too. Members can also differ in their cell, as each one's coverage shows, and unlike surfaces in their slab's thickness and in how fully they're ended."], "members": [{"member": "bare monoclinic ZrO₂(-111)", "note": "0.8 per nm²; Cl bonded to the surface's Zr at 2.57 Å; its class is unchecked against measurements", "r²SCAN+rVV10": -1.69, "rev-vdW-DF2": -1.46, "RPBE-D3": -1.24, "HSE06-D3": -1.55, "ωB97M-V": -1.48}, {"member": "fluorinated monoclinic ZrO₂(-111), with 18.0 F per nm²", "note": "0.8 per nm²; Cl bonded to the surface's Zr at 2.90 Å; counted from a metastable form of the clean slab; its class is unchecked against measurements", "r²SCAN+rVV10": -0.44, "rev-vdW-DF2": -0.39, "RPBE-D3": -0.12, "HSE06-D3": -0.35, "ωB97M-V": -0.28}, {"member": "hydroxylated monoclinic ZrO₂(-111), with 4.5 bridging OH per nm²", "note": "0.8 per nm²; Cl bonded to the surface's Zr at 2.61 Å, hydrogen-bonded; its class is unchecked against measurements", "r²SCAN+rVV10": -1.59, "rev-vdW-DF2": -1.47, "RPBE-D3": -1.29, "HSE06-D3": -1.51, "ωB97M-V": -1.22}, {"member": "hydroxylated monoclinic ZrO₂(-111), with 2.3 terminal OH, 2.3 bridging OH and 2.3 H₂O per nm²", "note": "0.8 per nm²; Cl bonded to the surface's Zr at 2.62 Å, hydrogen-bonded; its class is unchecked against measurements", "r²SCAN+rVV10": -1.41, "rev-vdW-DF2": -1.34, "RPBE-D3": -1.13, "HSE06-D3": -1.3, "ωB97M-V": -1.0}], "agreement": {"margin": 0.05, "all methods": {"on_each_member's_sign": {"agree": 4, "disagree": 0}, "on_each_pair's_order": {"agree": 5, "disagree": 0, "too_close_to_tell": 1}}, "rev-vdW-DF2 against r²SCAN+rVV10": {"on_each_member's_sign": {"agree": 4, "disagree": 0}, "on_each_pair's_order": {"agree": 5, "disagree": 0, "too_close_to_tell": 1}, "mean_difference": 0.117, "mean_absolute_difference_as_percent_of_the_mean_size": 9.2, "mean_absolute_difference_in_changes_between_members_as_percent_of_their_mean_size": 15.0}, "RPBE-D3 against r²SCAN+rVV10": {"on_each_member's_sign": {"agree": 4, "disagree": 0}, "on_each_pair's_order": {"agree": 5, "disagree": 0, "too_close_to_tell": 1}, "mean_difference": 0.338, "mean_absolute_difference_as_percent_of_the_mean_size": 26.3, "mean_absolute_difference_in_changes_between_members_as_percent_of_their_mean_size": 13.5}, "HSE06-D3 against r²SCAN+rVV10": {"on_each_member's_sign": {"agree": 4, "disagree": 0}, "on_each_pair's_order": {"agree": 5, "disagree": 0, "too_close_to_tell": 1}, "mean_difference": 0.105, "mean_absolute_difference_as_percent_of_the_mean_size": 8.2, "mean_absolute_difference_in_changes_between_members_as_percent_of_their_mean_size": 5.1}, "ωB97M-V against r²SCAN+rVV10": {"on_each_member's_sign": {"agree": 4, "disagree": 0}, "on_each_pair's_order": {"agree": 6, "disagree": 0}, "mean_difference": 0.287, "mean_absolute_difference_as_percent_of_the_mean_size": 22.4, "mean_absolute_difference_in_changes_between_members_as_percent_of_their_mean_size": 23.2}}}]}